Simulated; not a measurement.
{"series": "O replaced by 2 Br (12 for each (1×1) cell), on bare (111) faces of the class: oxide", "what_changes": "the material, and with it the slab's cell and thickness", "about": "These values are gathered from the members' own records, and the series may have further members that aren't given here. A pair of members is compared in the methods that have both. The methods disagree on it if two put it in opposite orders, each by more than any stated margin, and it's otherwise too close to tell if one is within that margin. Signs are counted likewise. A percentage is null where the mean size is within the margin. Agreement between methods doesn't show that they're right.", "quantities": [{"quantity": "the mean energy of O(surface) + 2 HBr(g) → 2 Br(surface) + H₂O(g), in eV", "methods_and_checks": ["r²SCAN+rVV10, on the lowest structures that a search on learned potentials and DFT's relaxations found. A mean or a change counts from the starting surface. RPBE, rev-vdW-DF2 and HSE06 are single points on the r²SCAN+rVV10 structures and lattice, and of those only rev-vdW-DF2 has dispersion. The cell keeps the untreated lattice, so a modified layer can be strained. Energies have no zero-point, thermal or spin–orbit terms, and none is a barrier. These values haven't been checked against measurements."], "members": [{"member": "bare bixbyite In₂O₃(111), at 6.8 per nm²", "note": "Back bonds broken in the cell, besides those of the atoms that were exchanged: 4. Added atoms that lie beneath a neighbour: 6. Atoms other than H, N, O, S and halogens that lie over 1.2 Å from the starting places that they best match: 4 In (up to 6.3 Å; 4 lifted by over 1.5 Å, and at most 5.7).", "r²SCAN+rVV10": -1.86, "RPBE": -1.3, "rev-vdW-DF2": -1.71, "HSE06": -1.71}, {"member": "bare bixbyite Y₂O₃(111), at 6.2 per nm²", "note": "Back bonds broken in the cell, besides those of the atoms that were exchanged: 5. Added atoms that lie beneath a neighbour: 9. Atoms other than H, N, O, S and halogens that lie over 1.2 Å from the starting places that they best match: 2 Y (up to 4.4 Å; 2 lifted by over 1.5 Å, and at most 4.0). New bonds among the surface's own atoms: 8 Y–O.", "r²SCAN+rVV10": -2.12, "RPBE": -1.15, "rev-vdW-DF2": -1.8, "HSE06": -1.78}], "agreement": {"margin": 0.03, "all methods": {"on_each_member's_sign": {"agree": 2, "disagree": 0}, "on_each_pair's_order": {"agree": 0, "disagree": 1}}, "RPBE against r²SCAN+rVV10": {"on_each_member's_sign": {"agree": 2, "disagree": 0}, "on_each_pair's_order": {"agree": 0, "disagree": 1}, "mean_difference": 0.765, "mean_absolute_difference_as_percent_of_the_mean_size": 38.4, "mean_absolute_difference_in_changes_between_members_as_percent_of_their_mean_size": 157.7}, "rev-vdW-DF2 against r²SCAN+rVV10": {"on_each_member's_sign": {"agree": 2, "disagree": 0}, "on_each_pair's_order": {"agree": 1, "disagree": 0}, "mean_difference": 0.235, "mean_absolute_difference_as_percent_of_the_mean_size": 11.8, "mean_absolute_difference_in_changes_between_members_as_percent_of_their_mean_size": 65.4}, "HSE06 against r²SCAN+rVV10": {"on_each_member's_sign": {"agree": 2, "disagree": 0}, "on_each_pair's_order": {"agree": 1, "disagree": 0}, "mean_difference": 0.245, "mean_absolute_difference_as_percent_of_the_mean_size": 12.3, "mean_absolute_difference_in_changes_between_members_as_percent_of_their_mean_size": 73.1}}}, {"quantity": "the rise of the vacuum level over the slab's inside, in eV", "methods_and_checks": ["r²SCAN+rVV10, on the lowest structures that a search on learned potentials and DFT's relaxations found. A mean or a change counts from the starting surface. RPBE, rev-vdW-DF2 and HSE06 are single points on the r²SCAN+rVV10 structures and lattice, and of those only rev-vdW-DF2 has dispersion. The cell keeps the untreated lattice, so a modified layer can be strained. Energies have no zero-point, thermal or spin–orbit terms, and none is a barrier. These values haven't been checked against measurements. A rebuilt layer's shift of levels depends on the structure that its search ended in, which all the methods share. In 76 such layers a second search moved it by a mean 22% (0.24 eV) in r²SCAN+rVV10, and by up to 2 eV, with a change of sign. It moved 78 plain overlayers' shifts by a mean 4%, and seven of those by 0.05 to 0.5 eV."], "members": [{"member": "bare bixbyite In₂O₃(111), at 6.8 per nm²", "r²SCAN+rVV10": 1.19, "RPBE": 1.17, "rev-vdW-DF2": 0.99, "HSE06": 1.28}, {"member": "bare bixbyite Y₂O₃(111), at 6.2 per nm²", "r²SCAN+rVV10": 2.44, "RPBE": 2.36, "rev-vdW-DF2": 2.22, "HSE06": 2.48}], "agreement": {"margin": 0.03, "all methods": {"on_each_member's_sign": {"agree": 2, "disagree": 0}, "on_each_pair's_order": {"agree": 1, "disagree": 0}}, "RPBE against r²SCAN+rVV10": {"on_each_member's_sign": {"agree": 2, "disagree": 0}, "on_each_pair's_order": {"agree": 1, "disagree": 0}, "mean_difference": -0.05, "mean_absolute_difference_as_percent_of_the_mean_size": 2.8, "mean_absolute_difference_in_changes_between_members_as_percent_of_their_mean_size": 4.8}, "rev-vdW-DF2 against r²SCAN+rVV10": {"on_each_member's_sign": {"agree": 2, "disagree": 0}, "on_each_pair's_order": {"agree": 1, "disagree": 0}, "mean_difference": -0.21, "mean_absolute_difference_as_percent_of_the_mean_size": 11.6, "mean_absolute_difference_in_changes_between_members_as_percent_of_their_mean_size": 1.6}, "HSE06 against r²SCAN+rVV10": {"on_each_member's_sign": {"agree": 2, "disagree": 0}, "on_each_pair's_order": {"agree": 1, "disagree": 0}, "mean_difference": 0.065, "mean_absolute_difference_as_percent_of_the_mean_size": 3.6, "mean_absolute_difference_in_changes_between_members_as_percent_of_their_mean_size": 4.0}}}]}